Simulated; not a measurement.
{"series": "Selective deposition: Mo(C₆H₆)₂ [bis(benzene)molybdenum] on a layer of BuSH [butanethiol] on each surface", "what_changes": "the surface", "about": "These values are gathered from the members' own records, and the series may have further members that aren't given here. A pair of members is compared in the methods that have both. The methods disagree on it if two put it in opposite orders, each by more than any stated margin, and it's otherwise too close to tell if one is within that margin. Signs are counted likewise. A percentage is null where the mean size is within the margin. Agreement between methods doesn't show that they're right.", "quantities": [{"quantity": "the whole precursor's adsorption energy on the full layer, in eV", "methods_and_checks": ["Plane-wave PAW DFT on slabs in the DFT code. Learned potentials proposed the structures, r²SCAN+rVV10 converged them, and any other method is a single point on those. Energies have no zero-point terms. Each member has the fastest of its searched reactions, by transition-state theory at 250 °C and 10 Pa, so the sort can change along the series. A product can fall back until its by-product leaves, or until a further step uses it up, which is assumed to take a second. An H atom that splits off an arriving molecule on a metal is assumed not to return. The layer is one packing in a small periodic cell, on an ideal slab, and a missing molecule repeats in every cell. A real layer has a range of gaps, and boundaries and dirt, and can spread aside to make room. A co-reactant can also change it, as by hydrolysing a silane's remaining ligands. So these numbers don't say whether a real film grows. No barrier in a layer has been checked against a measurement. Forty cases on layers were searched again, from another seed and with twice the effort. In r²SCAN+rVV10, 76 bound states moved by 0.06 eV on average (5% of the binding), and three were lower by 0.2 to 0.9 eV. 126 reactions' tops moved by 0.15 eV (13% of their mean distance from the gas's level): 12 were lower by 0.2 to 1.3 eV, and 14 higher by 0.2 to 1.0. So the fastest rate at 250 °C moved over a hundredfold on 17 of 75 faces. Both searches share their potentials and their rules for sites, and can miss the same path. These are calculated steps on ideal slabs, and no forecast of whether or where a film grows, even where the methods agree. A rule that we built on such steps called 22 of 50 published cases of selective deposition rightly (44%), where always saying “no selectivity” gets 25."], "members": [{"member": "bare TiN(100)", "r²SCAN+rVV10": -0.35, "rev-vdW-DF2": -0.31, "optB88-vdW": -0.46}]}, {"quantity": "the energy of the fastest reaction's top on the full layer, from the reactants, in eV"}, {"quantity": "the whole precursor's adsorption energy on the layer with one molecule missing, in eV", "methods_and_checks": ["Plane-wave PAW DFT on slabs in the DFT code. Learned potentials proposed the structures, r²SCAN+rVV10 converged them, and any other method is a single point on those. Energies have no zero-point terms. Each member has the fastest of its searched reactions, by transition-state theory at 250 °C and 10 Pa, so the sort can change along the series. A product can fall back until its by-product leaves, or until a further step uses it up, which is assumed to take a second. An H atom that splits off an arriving molecule on a metal is assumed not to return. The layer is one packing in a small periodic cell, on an ideal slab, and a missing molecule repeats in every cell. A real layer has a range of gaps, and boundaries and dirt, and can spread aside to make room. A co-reactant can also change it, as by hydrolysing a silane's remaining ligands. So these numbers don't say whether a real film grows. No barrier in a layer has been checked against a measurement. Forty cases on layers were searched again, from another seed and with twice the effort. In r²SCAN+rVV10, 76 bound states moved by 0.06 eV on average (5% of the binding), and three were lower by 0.2 to 0.9 eV. 126 reactions' tops moved by 0.15 eV (13% of their mean distance from the gas's level): 12 were lower by 0.2 to 1.3 eV, and 14 higher by 0.2 to 1.0. So the fastest rate at 250 °C moved over a hundredfold on 17 of 75 faces. Both searches share their potentials and their rules for sites, and can miss the same path. These are calculated steps on ideal slabs, and no forecast of whether or where a film grows, even where the methods agree. A rule that we built on such steps called 22 of 50 published cases of selective deposition rightly (44%), where always saying “no selectivity” gets 25."], "members": [{"member": "bare TiN(100)", "r²SCAN+rVV10": -0.6, "rev-vdW-DF2": -0.52, "optB88-vdW": -0.78}]}, {"quantity": "the energy of the fastest reaction's top on the layer with one molecule missing, from the reactants, in eV"}]}